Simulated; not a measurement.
{"material": "R-3m Al₄C₃(0001) on Fd-3m MgRh₂O₄(111)", "family": "junctions of semiconductors and insulators", "design": {"substrate": "MgRh2O4", "film": "Al4C3", "fit": 1}, "method": "One abrupt interface between two stoichiometric slabs in vacuum, at 0 K, with the film strained to the substrate. Indices are on the axes of each space group's standard setting. Each crystal was relaxed beforehand in r²SCAN+rVV10 in VASP. The learned potential PET-MAD ranked its faces and endings, and with D3 chose the arrangement, and but for magnetic metals and some other magnets set the film's thinning and inner displacements and each slab's far face, which DFT holds as they are. r²SCAN+rVV10 in our DFT code (PAW, 480 eV, dipole correction) relaxed up to 6 Å on each side of the interface, and the same atoms of each slab alone, for up to three pairs of endings. The values are those of the pair with the highest work of separation less the cost of its two cuts, which is the potential's less what the bare slabs gain in DFT. Band edges are those of the unstrained bulk crystals in HSE06, plus any spin–orbit shift from r²SCAN in VASP, lined up by the atoms' potentials in each slab's middle, and followed to the interface along any field there.", "check_against_measurements": {"summary": "The valence offsets were compared with published measurements on 103 pairs, whatever face was measured, and the conduction offsets on 40, many of them derived from measured gaps. They were 0.91 and 0.93 eV off (root mean square). Half of the valence offsets were within 0.38 eV, but 19 missed by over 1 eV, and the worst by 3.9 eV. Sorted afterwards, those with a face that is said to be made neutral by a partly filled plane, or with a warning of a field, did no better than predicting no change, and those with a gap of over 6 eV were about 1.2 eV off. The work and the dipole are unchecked. About a fifth of the library was added after this comparison: most of its magnets, ordered alloys and semimetals, every crystal of over 24 atoms, and those with Pr, Nd or a noble gas.", "properties": {"valence offset": {"bar": "missed, with a mean error in a change of 0.92 eV, against a bar of 0.35 and 1.76 for predicting no change", "least_change_taken_as_resolved": "0.95 eV"}, "conduction offset": {"bar": "missed, with a mean error in a change of 0.70 eV, against a bar of 0.35 and 1.42 for predicting no change", "least_change_taken_as_resolved": "0.95 eV"}}}, "known_limit": "Our DFT code often warns that a k-mesh, which is shifted off Γ, lacks the crystal's symmetry. For 107 bulk crystals with that warning, the HSE06 gaps were within 0.1 eV of VASP's. Its effect on the slabs is untested.", "warnings": ["Nothing tests how far the two crystals would react in time, or whether this interface could be grown. Other faces, endings or oxygen contents can give very different values."], "caution": "Some of these results are doubtful; see the notes after them.", "substrate": {"formula": "MgRh2O4", "space_group": "Fd-3m", "lattice_lengths_A": [8.526, 8.526, 8.526], "face": "(111)", "cells_in_the_ending": 2, "outer_planes_before_relaxing": "Rh, Mg₂ at 0.6 Å, O₈ at 1.3 Å, Rh₆ at 2.5 Å", "on_the_relaxed_bare_face": "each element's outermost atom lies at a depth of 0.0 Å for Rh, 1.1 Å for Mg and 1.3 Å for O", "hse06_gap_eV": 3.12, "r2scan_rvv10_gap_without_spin_orbit_coupling_eV": 1.57, "spin_orbit_coupling_included": true, "bare_ionisation_energy_eV": 4.89, "bare_electron_affinity_eV": 1.77}, "film": {"formula": "Al4C3", "space_group": "R-3m", "lattice_lengths_A": [3.33, 3.33, 24.898], "face": "(0001)", "cells_in_the_ending": 1, "outer_planes_before_relaxing": "Al, C at 0.3 Å, Al at 2.2 Å", "on_the_relaxed_bare_face": "each element's outermost atom lies at a depth of 0.0 Å for Al and 0.2 Å for C", "note": "The lattice lengths are the unstrained crystal's, and the bare levels the strained film's.", "hse06_gap_eV": 2.14, "r2scan_rvv10_gap_without_spin_orbit_coupling_eV": 1.67, "spin_orbit_coupling_included": false, "bare_ionisation_energy_eV": 5.34, "bare_electron_affinity_eV": 3.2}, "fit": "6 cells of Al₄C₃(0001) on 2 of MgRh₂O₄(111), with [10-10] along [1-10], in 63.0 Å² and 266 atoms; the film is strained by +4.5% and +4.5% in the plane and −1.1% along its normal", "values": {"valence_offset_eV": 0.95, "conduction_offset_eV": -0.02, "work_of_separation_J_per_m2": 2.93, "shortest_distance_across_A": 1.83, "interface_dipole_eV": 1.41, "alignment": "between types I and II, as the two conduction edges are nearly level"}, "standard_errors": {}, "definitions": {"valence_offset_eV": "The film's valence edge less the substrate's.", "conduction_offset_eV": "The film's conduction edge less the substrate's.", "work_of_separation_J_per_m2": "The energy to part the interface into two relaxed slabs, with the film still strained.", "shortest_distance_across_A": "The shortest distance between an atom of the substrate and one of the film.", "interface_dipole_eV": "How far joining raises the film's levels against the substrate's, from where a common vacuum level puts them."}, "search": ["the learned potential PET-MAD, with D3's dispersion, relaxed 32 placings, and has a work of separation of 2.48 J/m² for this one", "MgRh₂O₄(111) is made neutral by a partly filled outer plane, and ends, before relaxing and in 2 cells of its face, in Rh, Mg₂ at 0.6 Å, O₈ at 1.3 Å, Rh₆ at 2.5 Å", "Al₄C₃ ends, before relaxing and in one cell of its face, in Al, C at 0.3 Å, Al at 2.2 Å"], "other_endings": [], "bonding": "shortest distance across 1.83 Å (Al–O, the film's atom first); contacts within 1.17 times their covalent radii and 0.7 Å of both atoms' shortest: Al–O 9.5 per nm² at 1.83–1.96 Å, C–Rh 3.2 per nm² at 1.96–1.98 Å, C–Mg 4.8 per nm² at 2.41–2.52 Å, Al–Rh 3.2 per nm² at 2.46–2.60 Å, Al–Mg 3.2 per nm² at 2.83–2.84 Å", "structure": {"cell_A": [[-3.015, 5.221, 0.0], [-9.044, -5.221, 0.0], [0.0, 0.0, 61.44]], "symbols": "Rh Mg Mg O O O O O O O O Rh Rh Rh Rh Rh Rh O O O O O O O O Mg Mg Rh Rh Mg Mg O O O O O O O O Rh Rh Rh Rh Rh Rh O O O O O O O O Mg Mg Rh Rh Mg Mg O O O O O O O O Rh Rh Rh Rh Rh Rh O O O O O O O O Mg Mg Rh Rh Mg Mg O O O O O O O O Rh Rh Rh Rh Rh Rh O O O O O O O O Mg Mg Rh Rh Mg Mg O O O O O O O O Rh Rh Rh Rh Rh Rh O O O O O O O O Mg Mg Rh Al C Al C Al C Al Al C Al C Al C Al Al C Al C Al C Al Al C Al C Al C Al Al C Al C Al C Al Al C Al C Al C Al Al C Al C Al C Al Al C Al C Al C Al Al C Al C Al C Al Al C Al C Al C Al Al C Al C Al C Al Al C Al C Al C Al Al C Al C Al C Al Al C Al C Al C Al Al C Al C Al C Al Al C Al C Al C Al Al C Al C Al C Al Al C Al C Al C Al", "substrate_atoms": 140, "positions_from_the_learned_potential_A": [[-9.07, 1.72, 6.62], [-3.06, 5.19, 7.67], [-6.01, 0.01, 7.66], [-1.6, 0.93, 8.08], [-10.42, 0.94, 7.9], [-3.01, 3.37, 8.08], [-7.68, 0.94, 7.87], [-4.45, 0.91, 8.08], [-6.04, -1.9, 7.87], [-6.03, 3.48, 8.1], [-9.05, -1.74, 8.08], [-7.54, -2.61, 9.1], [-7.54, 2.61, 9.1], [-9.05, -0.01, 9.1], [-4.51, 2.61, 9.11], [-1.52, 2.6, 9.11], [-3.01, 0.01, 9.11], [-9.05, 1.74, 10.22], [-3.01, 1.74, 10.24], [-10.41, -0.91, 10.3], [-4.63, 4.29, 10.31], [-9.01, -3.34, 10.3], [-4.43, -0.97, 10.29], [-7.66, -0.94, 10.27], [-6.07, 1.87, 10.3], [-3.02, 5.22, 10.97], [-6.02, 0.0, 10.98], [-6.03, 3.48, 11.57], [-9.04, -1.74, 11.58], [-9.04, 1.74, 12.2], [-3.01, 1.74, 12.2], [-7.65, -2.54, 12.86], [-4.41, -2.54, 12.86], [-9.04, -0.13, 12.86], [-4.64, 2.68, 12.86], [-10.44, -2.54, 12.86], [-3.01, -0.13, 12.86], [-12.06, 0.0, 12.95], [-6.03, -0.0, 12.95], [-4.52, -0.87, 14.04], [-4.52, 4.35, 14.04], [-6.03, 1.74, 14.04], [-10.55, -0.87, 14.04], [-7.54, -0.87, 14.04], [-9.04, -3.48, 14.04], [-6.03, 3.48, 15.13], [-9.04, -1.74, 15.13], [-7.42, 0.8, 15.23], [-10.67, 0.8, 15.23], [-6.03, -1.61, 15.23], [-1.39, 0.8, 15.23], [-4.64, 0.8, 15.23], [-3.01, 3.61, 15.23], [-9.04, 1.74, 15.89], [-3.01, 1.74, 15.89], [-12.06, 0.0, 16.5], [-6.03, 0.0, 16.5], [-6.03, 3.48, 17.12], [-9.04, -1.74, 17.12], [-4.64, -0.8, 17.78], [-1.39, -0.8, 17.78], [-6.03, 1.61, 17.78], [-10.67, -0.8, 17.78], [-7.42, -0.8, 17.78], [-9.04, -3.61, 17.78], [-9.04, 1.74, 17.88], [-3.01, 1.74, 17.88], [-1.51, 0.87, 18.97], [-10.55, 0.87, 18.97], [-3.01, 3.48, 18.97], [-7.54, 0.87, 18.97], [-4.52, 0.87, 18.97], [-6.03, -1.74, 18.97], [-12.06, 0.0, 20.06], [-6.03, 0.0, 20.06], [-4.41, 2.54, 20.15], [-7.65, 2.54, 20.15], [-3.01, 0.13, 20.15], [-7.42, -2.68, 20.15], [-1.62, 2.54, 20.15], [-9.04, 0.13, 20.15], [-6.03, 3.48, 20.81], [-9.04, -1.74, 20.81], [-9.04, 1.74, 21.43], [-3.01, 1.74, 21.43], [-12.06, 0.0, 22.04], [-6.03, 0.0, 22.04], [-1.62, 0.94, 22.7], [-10.44, 0.94, 22.7], [-3.01, 3.35, 22.7], [-7.65, 0.94, 22.7], [-4.41, 0.94, 22.7], [-6.03, -1.87, 22.7], [-6.03, 3.48, 22.8], [-9.04, -1.74, 22.8], [-7.54, -2.61, 23.89], [-7.54, 2.61, 23.89], [-9.04, 0.0, 23.89], [-4.52, 2.61, 23.89], [-1.51, 2.61, 23.89], [-3.01, -0.0, 23.89], [-9.04, 1.74, 24.98], [-3.01, 1.74, 24.98], [-10.44, -0.94, 25.07], [-1.62, -0.94, 25.07], [-9.04, -3.35, 25.07], [-4.41, -0.94, 25.07], [-7.65, -0.94, 25.07], [-6.03, 1.87, 25.07], [-9.04, -5.22, 25.7], [-6.02, 0.0, 25.74], [-3.02, -1.74, 26.35], [-9.03, -1.75, 26.34], [-9.02, 1.75, 26.98], [-3.02, 1.75, 26.95], [-7.65, -2.55, 27.6], [-7.38, 2.69, 27.68], [-9.01, -0.13, 27.61], [-4.64, 2.69, 27.62], [-10.41, -2.58, 27.62], [-3.04, -0.11, 27.6], [-9.03, -5.21, 27.68], [-6.0, 0.0, 27.77], [-4.5, -0.85, 28.84], [-1.5, -0.84, 28.75], [-6.0, 1.73, 28.87], [-10.55, -0.88, 28.75], [-7.52, -0.89, 28.8], [-9.01, -3.51, 28.81], [-5.98, 3.5, 29.94], [-9.11, -1.78, 29.92], [-7.41, 0.76, 29.98], [-10.67, 0.7, 30.01], [-6.0, -1.73, 29.83], [-1.26, 0.73, 30.04], [-4.49, 0.88, 30.03], [-3.05, 3.71, 29.88], [-9.08, 1.64, 30.6], [-2.79, 1.89, 30.53], [-6.77, -0.89, 31.55], [-8.79, -3.51, 54.82], [-10.8, -0.03, 54.64], [-10.8, -0.03, 52.7], [-8.79, -3.51, 51.72], [-0.75, -0.03, 50.75], [-0.75, -0.03, 48.84], [-8.79, -3.51, 48.52], [-0.75, -0.02, 46.72], [-8.79, -3.51, 46.41], [-8.79, -3.51, 44.5], [-0.75, -0.03, 43.52], [-1.75, 1.72, 42.54], [-1.76, 1.71, 40.63], [-0.75, -0.03, 40.31], [-4.77, 3.46, 38.52], [-0.75, -0.03, 38.2], [-0.83, 0.03, 36.28], [-10.7, -0.02, 35.3], [-8.33, -3.56, 34.2], [-8.99, -3.65, 32.46], [-9.37, -1.8, 31.78], [-2.76, -0.03, 54.82], [-4.77, 3.45, 54.64], [-4.77, 3.45, 52.7], [-2.76, -0.03, 51.72], [-3.76, -1.77, 50.75], [-3.77, -1.77, 48.84], [-2.76, -0.03, 48.52], [-3.76, -1.77, 46.72], [-2.76, -0.03, 46.41], [-2.76, -0.03, 44.5], [-3.76, -1.77, 43.52], [-4.77, -0.03, 42.54], [-4.77, -0.03, 40.63], [-3.77, -1.77, 40.31], [-7.78, 1.72, 38.52], [-3.76, -1.77, 38.2], [-3.88, -1.78, 36.31], [-4.71, 3.55, 35.33], [-2.98, -0.18, 34.4], [-3.03, 0.17, 32.49], [-1.8, 1.66, 33.03], [-2.76, 3.45, 54.82], [-1.75, 1.71, 54.64], [-1.75, 1.71, 52.7], [-2.76, 3.45, 51.72], [-3.76, 1.71, 50.75], [-3.77, 1.71, 48.84], [-2.76, 3.46, 48.52], [-3.76, 1.72, 46.72], [-2.76, 3.46, 46.41], [-2.76, 3.46, 44.5], [-3.76, 1.71, 43.52], [-4.77, 3.46, 42.54], [-4.77, 3.46, 40.63], [-3.77, 1.72, 40.31], [-4.77, -0.02, 38.52], [-3.76, 1.71, 38.2], [-3.63, 1.86, 36.31], [-1.85, 1.67, 35.26], [-2.81, 3.84, 34.18], [-2.31, 3.49, 32.36], [-11.9, -0.01, 31.24], [-5.77, -1.77, 54.82], [-7.78, 1.71, 54.64], [-7.78, 1.71, 52.7], [-5.77, -1.77, 51.72], [-6.78, -3.51, 50.75], [-6.78, -3.51, 48.84], [-5.77, -1.77, 48.52], [-6.78, -3.51, 46.72], [-5.77, -1.77, 46.41], [-5.77, -1.77, 44.5], [-6.78, -3.51, 43.52], [-7.78, -1.77, 42.54], [-7.78, -1.77, 40.63], [-6.78, -3.51, 40.31], [-10.8, -0.02, 38.52], [-6.78, -3.51, 38.2], [-6.72, -3.55, 36.3], [-7.73, 1.7, 35.26], [-5.91, -1.64, 34.36], [-5.81, -2.16, 32.49], [-4.84, 0.58, 31.8], [-5.77, 1.71, 54.82], [-4.77, -0.03, 54.64], [-4.77, -0.03, 52.7], [-5.77, 1.71, 51.72], [-6.78, -0.03, 50.75], [-6.78, -0.03, 48.84], [-5.77, 1.72, 48.52], [-6.78, -0.02, 46.72], [-5.77, 1.71, 46.41], [-5.77, 1.72, 44.5], [-6.78, -0.03, 43.52], [-7.78, 1.72, 42.54], [-7.78, 1.71, 40.63], [-6.78, -0.03, 40.31], [-7.78, -1.77, 38.52], [-6.78, -0.03, 38.2], [-6.76, 0.02, 36.3], [-4.85, -0.07, 35.33], [-5.55, 1.83, 34.48], [-5.79, 2.01, 32.63], [-2.8, -1.57, 31.72], [-8.79, -0.03, 54.82], [-7.78, -1.77, 54.64], [-7.78, -1.77, 52.7], [-8.79, -0.03, 51.72], [-9.79, -1.77, 50.75], [-9.79, -1.77, 48.84], [-8.79, -0.03, 48.52], [-9.79, -1.77, 46.72], [-8.79, -0.03, 46.41], [-8.79, -0.03, 44.5], [-9.79, -1.77, 43.52], [-10.8, -0.03, 42.54], [-10.8, -0.03, 40.63], [-9.79, -1.77, 40.31], [-1.75, 1.72, 38.52], [-9.79, -1.77, 38.2], [-9.82, -1.91, 36.27], [-7.76, -1.86, 35.33], [-8.83, -0.31, 34.39], [-8.37, -0.2, 32.51], [-7.63, 1.56, 32.9]], "relaxed_positions_A": [[-9.07, 1.72, 6.62], [-3.06, 5.19, 7.67], [-6.01, 0.01, 7.66], [-1.6, 0.93, 8.08], [-10.42, 0.94, 7.9], [-3.01, 3.37, 8.08], [-7.68, 0.94, 7.87], [-4.45, 0.91, 8.08], [-6.04, -1.9, 7.87], [-6.03, 3.48, 8.1], [-9.05, -1.74, 8.08], [-7.54, -2.61, 9.1], [-7.54, 2.61, 9.1], [-9.05, -0.01, 9.1], [-4.51, 2.61, 9.11], [-1.52, 2.6, 9.11], [-3.01, 0.01, 9.11], [-9.05, 1.74, 10.22], [-3.01, 1.74, 10.24], [-10.41, -0.91, 10.3], [-4.63, 4.29, 10.31], [-9.01, -3.34, 10.3], [-4.43, -0.97, 10.29], [-7.66, -0.94, 10.27], [-6.07, 1.87, 10.3], [-3.02, 5.22, 10.97], [-6.02, 0.0, 10.98], [-6.03, 3.48, 11.57], [-9.04, -1.74, 11.58], [-9.04, 1.74, 12.2], [-3.01, 1.74, 12.2], [-7.65, -2.54, 12.86], [-4.41, -2.54, 12.86], [-9.04, -0.13, 12.86], [-4.64, 2.68, 12.86], [-10.44, -2.54, 12.86], [-3.01, -0.13, 12.86], [-12.06, 0.0, 12.95], [-6.03, 0.0, 12.95], [-4.52, -0.87, 14.04], [-4.52, 4.35, 14.04], [-6.03, 1.74, 14.04], [-10.55, -0.87, 14.04], [-7.54, -0.87, 14.04], [-9.04, -3.48, 14.04], [-6.03, 3.48, 15.13], [-9.04, -1.74, 15.13], [-7.42, 0.8, 15.23], [-10.67, 0.8, 15.23], [-6.03, -1.61, 15.23], [-1.39, 0.8, 15.23], [-4.64, 0.8, 15.23], [-3.01, 3.61, 15.23], [-9.04, 1.74, 15.89], [-3.01, 1.74, 15.89], [-12.06, 0.0, 16.5], [-6.03, 0.0, 16.5], [-6.03, 3.48, 17.12], [-9.04, -1.74, 17.12], [-4.64, -0.8, 17.78], [-1.39, -0.8, 17.78], [-6.03, 1.61, 17.78], [-10.67, -0.8, 17.78], [-7.42, -0.8, 17.78], [-9.04, -3.61, 17.78], [-9.04, 1.74, 17.88], [-3.01, 1.74, 17.88], [-1.51, 0.87, 18.97], [-10.55, 0.87, 18.97], [-3.01, 3.48, 18.97], [-7.54, 0.87, 18.97], [-4.52, 0.87, 18.97], [-6.03, -1.74, 18.97], [-12.06, 0.0, 20.06], [-6.03, 0.0, 20.06], [-4.41, 2.54, 20.15], [-7.65, 2.54, 20.15], [-3.01, 0.13, 20.15], [-7.42, -2.68, 20.15], [-1.62, 2.54, 20.15], [-9.04, 0.13, 20.15], [-6.03, 3.48, 20.81], [-9.04, -1.74, 20.81], [-9.04, 1.74, 21.43], [-3.01, 1.74, 21.43], [-12.06, 0.0, 22.04], [-6.03, 0.0, 22.04], [-1.62, 0.94, 22.7], [-10.44, 0.94, 22.7], [-3.01, 3.35, 22.7], [-7.65, 0.94, 22.7], [-4.41, 0.94, 22.7], [-6.03, -1.87, 22.7], [-6.03, 3.48, 22.8], [-9.04, -1.74, 22.8], [-7.54, -2.61, 23.89], [-7.54, 2.61, 23.89], [-9.04, 0.0, 23.89], [-4.52, 2.61, 23.89], [-1.51, 2.61, 23.89], [-3.01, 0.0, 23.89], [-9.04, 1.74, 24.98], [-3.01, 1.74, 24.98], [-10.44, -0.94, 25.07], [-1.62, -0.94, 25.07], [-9.04, -3.35, 25.07], [-4.41, -0.94, 25.07], [-7.65, -0.94, 25.07], [-6.03, 1.87, 25.07], [-9.04, -5.22, 25.7], [-6.02, 0.0, 25.75], [-3.03, -1.74, 26.36], [-9.03, -1.74, 26.34], [-9.01, 1.74, 26.97], [-3.03, 1.75, 26.97], [-7.64, -2.55, 27.59], [-7.4, 2.67, 27.69], [-9.01, -0.14, 27.62], [-4.67, 2.67, 27.64], [-10.41, -2.58, 27.61], [-3.04, -0.11, 27.6], [-9.03, -5.22, 27.68], [-6.01, 0.0, 27.78], [-4.49, -0.85, 28.85], [-1.51, -0.84, 28.76], [-6.01, 1.71, 28.91], [-10.55, -0.89, 28.75], [-7.51, -0.89, 28.8], [-9.01, -3.51, 28.78], [-5.97, 3.5, 29.96], [-9.09, -1.78, 29.91], [-7.39, 0.7, 30.06], [-10.67, 0.71, 30.01], [-5.99, -1.7, 29.86], [-1.27, 0.76, 30.02], [-4.51, 0.86, 30.05], [-3.06, 3.68, 29.87], [-9.04, 1.69, 30.56], [-2.81, 1.86, 30.66], [-6.77, -0.96, 31.64], [-8.84, -3.66, 54.86], [-10.85, -0.18, 54.68], [-10.85, -0.18, 52.74], [-8.84, -3.66, 51.76], [-0.8, -0.18, 50.79], [-0.8, -0.18, 48.88], [-8.84, -3.66, 48.56], [-0.8, -0.17, 46.76], [-8.84, -3.66, 46.45], [-8.84, -3.66, 44.53], [-0.8, -0.17, 43.56], [-1.81, 1.57, 42.58], [-1.81, 1.57, 40.67], [-0.8, -0.17, 40.35], [-4.82, 3.31, 38.56], [-0.8, -0.18, 38.24], [-0.83, -0.19, 36.28], [-10.61, -0.18, 35.44], [-7.77, -2.53, 33.46], [-9.0, -3.76, 32.63], [-9.48, -1.85, 31.72], [-2.81, -0.18, 54.86], [-4.82, 3.3, 54.68], [-4.82, 3.3, 52.74], [-2.81, -0.18, 51.76], [-3.82, -1.92, 50.79], [-3.82, -1.92, 48.88], [-2.81, -0.17, 48.56], [-3.82, -1.91, 46.76], [-2.81, -0.18, 46.45], [-2.81, -0.17, 44.53], [-3.82, -1.92, 43.56], [-4.82, -0.17, 42.58], [-4.82, -0.18, 40.67], [-3.82, -1.92, 40.35], [-7.84, 1.57, 38.56], [-3.82, -1.92, 38.24], [-3.7, -1.93, 36.39], [-4.9, 3.38, 35.51], [-2.89, -0.25, 34.49], [-2.97, 0.19, 32.54], [-1.85, 1.81, 33.33], [-2.81, 3.3, 54.86], [-1.81, 1.56, 54.68], [-1.81, 1.56, 52.74], [-2.81, 3.3, 51.76], [-3.82, 1.56, 50.79], [-3.82, 1.57, 48.88], [-2.81, 3.31, 48.56], [-3.82, 1.57, 46.76], [-2.81, 3.31, 46.45], [-2.81, 3.31, 44.53], [-3.82, 1.57, 43.56], [-4.82, 3.31, 42.58], [-4.82, 3.31, 40.67], [-3.82, 1.57, 40.35], [-4.82, -0.17, 38.56], [-3.82, 1.57, 38.24], [-3.7, 1.68, 36.33], [-1.89, 1.45, 35.39], [-2.33, 5.03, 33.61], [-2.28, 3.56, 32.35], [-11.98, -0.03, 31.12], [-5.83, -1.92, 54.86], [-7.84, 1.56, 54.68], [-7.84, 1.56, 52.74], [-5.83, -1.92, 51.76], [-6.83, -3.66, 50.79], [-6.83, -3.66, 48.88], [-5.83, -1.92, 48.56], [-6.83, -3.66, 46.76], [-5.83, -1.92, 46.45], [-5.83, -1.92, 44.53], [-6.83, -3.66, 43.56], [-7.84, -1.92, 42.58], [-7.84, -1.92, 40.67], [-6.83, -3.66, 40.35], [-10.85, -0.17, 38.56], [-6.83, -3.66, 38.24], [-7.01, -3.62, 36.32], [-7.62, 1.56, 35.23], [-5.56, -1.79, 34.54], [-5.87, -2.37, 32.66], [-4.82, 0.52, 31.85], [-5.83, 1.56, 54.86], [-4.82, -0.18, 54.68], [-4.82, -0.18, 52.74], [-5.83, 1.56, 51.76], [-6.83, -0.18, 50.79], [-6.83, -0.18, 48.88], [-5.83, 1.57, 48.56], [-6.83, -0.17, 46.76], [-5.83, 1.57, 46.45], [-5.83, 1.57, 44.53], [-6.83, -0.17, 43.56], [-7.84, 1.57, 42.58], [-7.84, 1.57, 40.67], [-6.83, -0.17, 40.35], [-7.84, -1.91, 38.56], [-6.83, -0.18, 38.24], [-6.62, -0.09, 36.33], [-4.76, -0.12, 35.39], [-5.53, 1.78, 34.49], [-5.81, 1.95, 32.61], [-2.75, -1.57, 31.78], [-8.84, -0.18, 54.86], [-7.84, -1.92, 54.68], [-7.84, -1.92, 52.74], [-8.84, -0.18, 51.76], [-9.85, -1.92, 50.79], [-9.85, -1.92, 48.88], [-8.84, -0.17, 48.56], [-9.85, -1.91, 46.76], [-8.84, -0.18, 46.45], [-8.84, -0.17, 44.53], [-9.85, -1.92, 43.56], [-10.85, -0.17, 42.58], [-10.85, -0.18, 40.67], [-9.85, -1.92, 40.35], [-1.81, 1.57, 38.56], [-9.85, -1.92, 38.24], [-10.13, -2.06, 36.28], [-7.51, -1.83, 35.37], [-8.71, -0.26, 34.76], [-8.32, -0.54, 32.8], [-7.62, 1.37, 33.0]], "largest_force_eV_per_A": 0.054}, "notes_on_the_results": {"warnings": ["The slab of MgRh₂O₄ carries a field, by which its levels are put 0.25 eV lower at the interface than in its middle. The values are less sure for that.", "Alone, the slab of MgRh₂O₄ has states deep in its gap, as a face that isn't fully reconstructed does. Its bare levels, the dipole and the work may therefore be far from a real surface's, and so may the line-up where the crystals hardly bond.", "The joined cell has next to no gap in r²SCAN, so the offsets depend on how the states there are filled.", "The joined cell has rearranged, moving an atom of Rh in MgRh₂O₄ by 1.3 Å and an atom of Al in Al₄C₃ by 2.0 Å, and another search could end elsewhere."]}, "run_times": ["structure search with the learned potential PET-MAD and D3 (266 atoms): 599 s on 16 vCPUs (AMD EPYC).", "r²SCAN+rVV10 potentials and edges of a bulk crystal in our DFT code, 2 runs (7 to 14 atoms): 5 to 6 s each on 16 vCPUs (AMD EPYC).", "HSE06 band edges of a bulk crystal in our DFT code, 2 runs (7 to 14 atoms): 12 to 17 s each on 16 vCPUs (AMD EPYC).", "r²SCAN+rVV10 relaxation of a slab in our DFT code, 3 runs (126 to 266 atoms): 134 to 3,383 s each on 16 vCPUs (Intel Xeon).", "r²SCAN+rVV10 single point of a slab in our DFT code, 3 runs (126 to 266 atoms): 51 to 814 s each on 16 vCPUs (Intel Xeon)."]}